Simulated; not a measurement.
{"formula": "Y3Ir4P4", "space_group": "Immm", "property": "orbital make-up of the electronic states", "method": {"name": "r²SCAN, with Löwdin's projections of the states", "program": "our DFT code", "known_error": "In our tests on 61 crystals, our DFT code and VASP agreed within 0.05 eV on a centre and 1 point on a share nine times in ten, but another choice of orbitals often changes a share by 10 to 60% of itself, and typically moves a centre by 0.1 eV, or by 0.3 for an early metal's d and 0.7 for a metal's p."}, "notes": ["Our DFT code projects the states on free atoms' orbitals, made orthogonal by Löwdin's method, and our own script averages over energy, so counts and shares are approximate.", "A shell's centre is the mean energy of the middle 80% of its filled states, over all its element's atoms, and its marks are the means around their 10% and 90% points. Its count includes its share of the bonds, so a formally empty shell has one too.", "Energies are from the Fermi level, and states are counted down to −12 eV, or −17 for Y 4d and P 3p. A shell may have gaps between its marks, so its centre is a mean and needn't be a level. Weight in a distant band can pull a mark far out, and the centre too.", "Densities of states are of both spins, and are converged to about 5%, except beside narrow peaks and in dips. Those at the Fermi level are averaged over about 0.1 eV, so beside a steep edge they take in its tail.", "The rest of the states lies in shells that aren't named, such as most elements' outer s, or in no orbital, as between the atoms. Most metals' empty p shells aren't projected on, so their neighbours' counts and shares take in part of that weight.", "The d shell of Y is wide enough to take in part of the neighbours' states, so its weight in the filled states and at the Fermi level can be too high.", "These states are calculated without spin–orbit coupling, which would split Ir 5d."], "values": {"filled_shells": {"Y 4d": {"electrons_per_atom": 2.1, "centre_eV": -3.31, "lower_mark_eV": null, "upper_mark_eV": -0.6}, "Ir 5d": {"electrons_per_atom": 8.0, "centre_eV": -3.58, "lower_mark_eV": -6.4, "upper_mark_eV": -1.5}, "P 3p": {"electrons_per_atom": 3.6, "centre_eV": -5.19, "lower_mark_eV": -7.5, "upper_mark_eV": -1.4}}, "states_at_the_fermi_level_per_eV_per_atom": 0.27, "mean_states_per_eV_per_atom_in_ranges_from_the_fermi_level": {"−1.5 to 0 eV": 0.42, "−0.3 to 0 eV": 0.29, "0 to 0.3 eV": 0.29, "0 to 1.5 eV": 0.39}, "shares_at_the_fermi_level_percent": {"Y 4d": 37, "Ir 5d": 32, "P 3p": 18, "the rest": 12}, "states_at_the_fermi_level_per_eV_per_atom_of_its_element": {"Y 4d": 0.37, "Ir 5d": 0.24, "P 3p": 0.13}}, "structure": {"cell": {"a": 3.931, "b": 4.049, "c": 23.795}, "sites": [["Y", "2a", 0, 0, 0], ["Y", "4j", 0.5, 0, 0.3543], ["Ir", "4i", 0, 0, 0.2456], ["Ir", "4j", 0.5, 0, 0.0951], ["P", "4i", 0, 0, 0.4507], ["P", "4j", 0.5, 0, 0.1912]], "relaxed_in": "r²SCAN", "starting_structure": "a guess, made by putting other elements into another crystal's structure, and relaxing or resizing it with learned potentials"}, "ground_state": {"method": "r²SCAN", "program": "our DFT code", "energy_above_hull_meV_per_atom": 18, "magnetic_order": "none"}, "notes_on_the_results": {"notes": ["Part of Y 4d lies far down, among the s bands, which pull its lower mark down to −9.3 eV, so that isn't given as a value.", "Within 1.5 eV of the Fermi level the density of states, per eV and atom and averaged over about 0.1 eV, is highest (0.65) at +1.00 eV. It stays above half of that from +0.43 to +1.23 eV. Within 1.5 eV of the Fermi level it is lowest (0.26) at −0.05 eV."]}, "run_times": {"this_property": ["Our DFT code, r²SCAN single point with density of states (11 atoms, 9×9×9 k-mesh, 17×17×17 k-mesh for the density of states): 50 s on 16 vCPUs (AMD EPYC)."]}}